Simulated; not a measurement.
{"formula": "La4SiAs2", "space_group": "I-42d", "property": "magnetic ground state among collinear orders", "method": {"name": "r²SCAN+rVV10", "program": "dft", "known_error": "On metals with no moment on V to Ni or in an f shell in our tests, it told rightly whether a magnet has a net moment or is an antiferromagnet in 4 of 7, gave moments to 7 of 18 that have no magnetic order, and made weak magnets' moments several times too large. Its competing phases and elements may have used any of our builds. Put on one zero, their energies agreed within 0.13 meV per atom in nine of ten, but about one magnetic run in fifty ended in another state."}, "values": {"magnetic_order": "none", "kind_of_order_is_decided_in_this_method": true, "net_moment_μB_per_formula_unit": 0.0}, "structure": {"cell": {"a": 9.215, "c": 9.225}, "sites": [["La", "16e", 0.0662, 0.1828, 0.3056], ["Si", "4a", 0, 0, 0], ["As", "8d", 0.3753, 0.25, 0.125]], "relaxed_in": "r²SCAN+rVV10", "starting_structure": "a guess, made by putting other elements into another crystal's structure, and relaxing or resizing it with learned potentials"}, "ground_state": {"method": "r²SCAN+rVV10", "program": "dft", "energy_above_hull_meV_per_atom": 13}, "notes_on_the_results": {"notes": ["No lower state came from starting with parallel or opposed spins."]}}